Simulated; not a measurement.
{"material": "Cmcm BaPd(010) on Pm-3m LaAlO₃(110)", "family": "metals on semiconductors and insulators", "design": {"substrate": "LaAlO3 Pm-3m", "film": "BaPd", "fit": 1}, "method": "One abrupt interface between two stoichiometric slabs in vacuum, at 0 K, with the film strained to the substrate. Indices are on the axes of each space group's standard setting. Each crystal was relaxed beforehand in r²SCAN+rVV10 in VASP. The learned potential PET-MAD ranked its faces and endings, and with D3 chose the arrangement, and but for magnetic metals and some other magnets set the film's thinning and inner displacements and each slab's far face, which DFT holds as they are. r²SCAN+rVV10 in our DFT code (PAW, 480 eV, dipole correction) relaxed up to 6 Å on each side of the interface, and the same atoms of each slab alone, for up to three pairs of endings. The values are those of the pair with the highest work of separation less the cost of its two cuts, which is the potential's less what the bare slabs gain in DFT. Band edges are those of the unstrained bulk crystals in HSE06, plus any spin–orbit shift from r²SCAN in VASP, lined up by the atoms' potentials in each slab's middle, and followed to the interface along any field there.", "check_against_measurements": {"summary": "The barriers were compared with published measurements on 249 pairs, whatever face was measured and with a pair's two barriers related by its measured gap, and were 0.45 eV off for electrons and 0.53 for holes (root mean square), with the largest misses on wide gaps. Their differences between two substrates under one metal beat predicting none, though for electrons only narrowly without the gaps of over 5 eV, but those between two metals on one substrate didn't: they were 0.44 eV off against 0.38, though 70% of those measured at 0.2 eV or more had the right sign. The works were compared with those of 62 pairs, mostly from liquid drops on ceramics or glass and then raised by 28% (the median by which the solid metals' calculated surface energies exceed their liquids' measured surface tensions), and were 0.76 J/m² too high on average, most of all on nitrides, SiC and diamond, and their differences were worse than predicting none (1.04 against 0.54 J/m²). The dipole is unchecked. Where two metals' barriers were calculated to differ by 0.65 eV or more, the measured difference was typically a third of that, so a ranking of metals is the calculation's, and may not hold in real contacts. The 25 electron barriers that were calculated at 0.6 eV or less, with 1.5 eV or more for holes, were 0.5 eV too low on average. About a fifth of the library was added after this comparison: most of its magnets, ordered alloys and semimetals, every crystal of over 24 atoms, and those with Pr, Nd or a noble gas. Eleven electron barriers with those metals, seven of them Cr's, were then 0.77 eV off, or 0.43 without Cr on BN, which was 2.2 eV too low. Three more were stopped unfinished.", "properties": {"electron barrier": {"bar": "missed, with an error in a change of substrate of 0.63 eV, against a bar of 0.40 and 1.31 for predicting no change", "least_change_taken_as_resolved": "0.65 eV"}, "hole barrier": {"bar": "missed, with an error in a change of substrate of 0.80 eV, against a bar of 0.40 and 1.71 for predicting no change", "least_change_taken_as_resolved": "0.8 eV"}}, "failed": {"a barrier's change between two metals on one substrate": "an error of 0.44 eV, against a bar of 0.40 and 0.38 for predicting no change", "work of separation": "an error in a change of 1.04 J/m², against a bar of 0.45 and 0.54 for predicting no change"}}, "known_limit": "Against measurements of liquid metals on crystals with a gap, this method's works of separation did worse than predicting no change. They are those of ideal, clean faces, and can be many times the measured ones, above all on diamond, SiC and nitrides.", "warnings": ["Nothing tests how far the two crystals would react in time, or whether this interface could be grown. Other faces, endings or oxygen contents can give very different values."], "caution": "Some of these results are doubtful; see the notes after them.", "substrate": {"formula": "LaAlO3", "space_group": "Pm-3m", "lattice_lengths_A": [3.775, 3.775, 3.775], "face": "(110)", "cells_in_the_ending": 1, "outer_planes_before_relaxing": "O, LaAlO at 1.3 Å, O₂ at 2.7 Å (the cut goes through a plane of O₂, and leaves it partly filled, with O)", "on_the_relaxed_bare_face": "each element's outermost atom lies at a depth of 0.0 Å for O, 0.9 Å for La and 1.1 Å for Al", "hse06_gap_eV": 4.87, "r2scan_rvv10_gap_without_spin_orbit_coupling_eV": 4.0, "spin_orbit_coupling_included": true, "bare_ionisation_energy_eV": 7.39, "bare_electron_affinity_eV": 2.53}, "film": {"formula": "BaPd", "space_group": "Cmcm", "lattice_lengths_A": [4.395, 11.812, 4.611], "face": "(010)", "cells_in_the_ending": 1, "outer_planes_before_relaxing": "Ba, Pd at 0.8 Å, Pd at 2.5 Å", "on_the_relaxed_bare_face": "each element's outermost atom lies at a depth of 0.0 Å for Ba and 1.0 Å for Pd", "note": "The lattice lengths are the unstrained crystal's, and the bare levels the strained film's.", "bare_work_function_eV": 2.13}, "fit": "6 cells of BaPd(010) on 6 of LaAlO₃(110), with [001] along [1-12], in 120.9 Å² and 258 atoms; the film is strained by +0.3% and −0.8% in the plane and +0.4% along its normal", "values": {"electron_barrier_eV": 0.24, "hole_barrier_eV": 4.63, "work_of_separation_J_per_m2": 0.67, "shortest_distance_across_A": 2.54, "interface_dipole_eV": -0.64}, "standard_errors": {}, "definitions": {"electron_barrier_eV": "The substrate's conduction edge less the Fermi level.", "hole_barrier_eV": "The Fermi level less the substrate's valence edge.", "work_of_separation_J_per_m2": "The energy to part the interface into two relaxed slabs, with the film still strained.", "shortest_distance_across_A": "The shortest distance between an atom of the substrate and one of the film.", "interface_dipole_eV": "How far joining raises the film's levels against the substrate's, from where a common vacuum level puts them."}, "search": ["the learned potential PET-MAD, with D3's dispersion, relaxed 32 placings, and has a work of separation of 0.91 J/m² for this one", "LaAlO₃ ends, before relaxing and in one cell of its face, in O, LaAlO at 1.3 Å, O₂ at 2.7 Å (the cut goes through a plane of O₂, and leaves it partly filled, with O)", "BaPd ends, before relaxing and in one cell of its face, in Ba, Pd at 0.8 Å, Pd at 2.5 Å"], "other_endings": [], "bonding": "shortest distance across 2.54 Å (Ba–O, the film's atom first); contacts within 1.17 times their covalent radii and 0.7 Å of both atoms' shortest: Ba–O 5.8 per nm² at 2.54–3.03 Å, Ba–La 0.8 per nm² at 3.52 Å, Pd–La 0.8 per nm² at 3.89 Å", "structure": {"cell_A": [[7.55, 5.338, 0.0], [-7.55, 10.677, 0.0], [0.0, 0.0, 43.2]], "symbols": "O La Al O O O La Al O O O La Al O O O La Al O O O La Al O O O La Al O O O La Al O O O La Al O O O La Al O O O La Al O O O La Al O O O La Al O O O La Al O O O La Al O O O La Al O O O La Al O O O La Al O O O La Al O O O La Al O O O La Al O O O La Al O O O La Al O O O La Al O O O La Al O O O La Al O O O La Al O O O La Al O O O La Al O O O La Al O O O La Al O O O La Al O O O La Al O O O La Al O O O La Al O O O La Al O O O La Al O O O La Al O O O La Al O O O La Al O O O La Al O O O La Al O O O La Al O O Ba Pd Pd Ba Ba Pd Pd Ba Ba Pd Pd Ba Ba Pd Pd Ba Ba Pd Pd Ba Ba Pd Pd Ba Ba Pd Pd Ba Ba Pd Pd Ba Ba Pd Pd Ba Ba Pd Pd Ba Ba Pd Pd Ba Ba Pd Pd Ba", "substrate_atoms": 210, "positions_from_the_learned_potential_A": [[-1.89, 9.66, 6.8], [-3.77, 10.61, 7.77], [-1.89, 8.16, 7.88], [-3.77, 7.87, 7.7], [-1.89, 6.62, 9.01], [-1.89, 9.23, 9.33], [-3.78, 7.99, 10.51], [-1.89, 10.68, 10.49], [-3.77, 10.7, 10.49], [-1.89, 9.4, 11.9], [-1.89, 6.72, 11.78], [-3.77, 5.34, 13.16], [-1.89, 8.01, 13.16], [-3.77, 8.01, 13.16], [-1.89, 6.67, 14.5], [-1.89, 9.34, 14.5], [-3.77, 8.01, 15.83], [-1.89, 5.34, 15.83], [-3.77, 5.34, 15.83], [-1.89, 9.34, 17.17], [-1.89, 6.67, 17.17], [-3.77, 5.34, 18.5], [-1.89, 8.01, 18.5], [-3.77, 8.01, 18.5], [-1.86, 6.72, 19.93], [-1.87, 9.38, 19.82], [-3.77, 8.0, 21.11], [-1.89, 5.33, 21.17], [-3.76, 5.37, 21.21], [-1.9, 9.23, 22.4], [-1.86, 6.59, 22.72], [3.82, 10.62, 23.83], [-1.88, 8.12, 23.81], [-3.79, 7.87, 23.99], [-1.9, 9.58, 24.93], [5.66, 4.32, 6.8], [3.78, 5.28, 7.77], [-1.89, 13.5, 7.88], [-3.77, 13.21, 7.7], [-1.89, 11.96, 9.01], [-1.89, 14.57, 9.33], [-3.78, 13.32, 10.51], [5.66, 5.34, 10.49], [3.78, 5.36, 10.49], [5.66, 4.06, 11.9], [-1.89, 12.06, 11.78], [-3.77, 10.68, 13.16], [-1.89, 13.35, 13.16], [3.77, 2.67, 13.16], [-1.89, 12.01, 14.5], [5.66, 4.0, 14.5], [-3.77, 13.35, 15.83], [-1.89, 10.68, 15.83], [-3.77, 10.68, 15.83], [-1.89, 14.68, 17.17], [-1.89, 12.01, 17.17], [-3.77, 10.68, 18.5], [-1.89, 13.35, 18.5], [-3.77, 13.35, 18.5], [-1.88, 12.05, 19.93], [5.66, 4.03, 19.84], [-3.78, 13.33, 21.12], [-1.89, 10.67, 21.2], [-3.77, 10.68, 21.2], [-1.95, 14.6, 22.43], [-1.96, 11.92, 22.72], [-3.81, 10.55, 23.89], [-1.87, 13.44, 23.83], [-3.79, 13.16, 24.19], [5.75, 4.16, 25.02], [1.89, 4.32, 6.8], [0.0, 5.28, 7.77], [1.89, 2.82, 7.88], [0.0, 2.53, 7.7], [-5.66, 11.96, 9.01], [1.89, 3.9, 9.33], [-0.0, 2.65, 10.51], [1.89, 5.34, 10.49], [0.0, 5.36, 10.49], [1.89, 4.06, 11.9], [1.89, 1.38, 11.78], [0.0, 0.0, 13.16], [1.89, 2.67, 13.16], [0.0, 2.67, 13.16], [1.89, 1.33, 14.5], [1.89, 4.0, 14.5], [0.0, 2.67, 15.83], [-5.66, 10.68, 15.83], [0.0, 0.0, 15.83], [1.89, 4.0, 17.17], [1.89, 1.33, 17.17], [0.0, 0.0, 18.5], [1.89, 2.67, 18.5], [0.0, 2.67, 18.5], [1.88, 1.37, 19.91], [1.87, 4.03, 19.85], [0.02, 2.68, 21.11], [-5.64, 10.68, 21.17], [7.54, 5.35, 21.24], [1.95, 3.93, 22.45], [-5.61, 11.94, 22.7], [-0.01, 15.95, 23.7], [1.88, 2.78, 23.84], [0.0, 2.52, 23.86], [1.85, 4.23, 25.02], [1.89, 9.66, 6.8], [0.0, 10.61, 7.77], [1.89, 8.16, 7.88], [0.0, 7.87, 7.7], [1.89, 6.62, 9.01], [1.89, 9.23, 9.33], [-0.0, 7.99, 10.51], [1.89, 10.68, 10.49], [0.0, 10.7, 10.49], [1.89, 9.4, 11.9], [1.89, 6.72, 11.78], [0.0, 5.34, 13.16], [1.89, 8.01, 13.16], [0.0, 8.01, 13.16], [1.89, 6.67, 14.5], [1.89, 9.34, 14.5], [-0.0, 8.01, 15.83], [1.89, 5.34, 15.83], [0.0, 5.34, 15.83], [1.89, 9.34, 17.17], [1.89, 6.67, 17.17], [0.0, 5.34, 18.5], [1.89, 8.01, 18.5], [-0.0, 8.01, 18.5], [1.87, 6.71, 19.93], [1.88, 9.37, 19.84], [0.01, 8.01, 21.13], [1.91, 5.34, 21.23], [0.01, 5.33, 21.28], [1.93, 9.26, 22.44], [1.92, 6.6, 22.75], [-0.02, 5.27, 23.83], [1.91, 8.17, 23.89], [0.02, 7.9, 24.05], [1.92, 9.73, 24.99], [-5.66, 9.66, 6.8], [0.0, 15.95, 7.77], [-5.66, 8.16, 7.88], [0.0, 13.21, 7.7], [1.89, 11.96, 9.01], [-5.66, 9.23, 9.33], [-0.0, 13.32, 10.51], [-5.66, 10.68, 10.49], [0.0, 0.02, 10.49], [-5.66, 9.4, 11.9], [1.89, 12.06, 11.78], [0.0, 10.68, 13.16], [-5.66, 8.01, 13.16], [-0.0, 13.35, 13.16], [1.89, 12.01, 14.5], [-5.66, 9.34, 14.5], [-0.0, 13.35, 15.83], [1.89, 10.68, 15.83], [0.0, 10.68, 15.83], [-5.66, 9.34, 17.17], [1.89, 12.01, 17.17], [0.0, 10.68, 18.5], [1.89, 13.35, 18.5], [-0.0, 13.35, 18.5], [1.88, 12.05, 19.92], [-5.67, 9.37, 19.82], [-0.01, 13.33, 21.11], [1.89, 10.68, 21.21], [-0.0, 10.69, 21.27], [-5.64, 9.27, 22.39], [1.92, 11.94, 22.68], [0.0, 10.65, 23.89], [-5.68, 8.13, 23.78], [0.0, 13.2, 23.85], [-5.78, 9.56, 24.96], [-1.89, 4.32, 6.8], [3.78, 10.61, 7.77], [-1.89, 2.82, 7.88], [3.78, 7.87, 7.7], [5.66, 6.62, 9.01], [-1.89, 3.9, 9.33], [3.77, 7.99, 10.51], [-1.89, 5.34, 10.49], [-3.77, 5.36, 10.49], [-1.89, 4.06, 11.9], [5.66, 6.72, 11.78], [3.77, 5.34, 13.16], [5.66, 8.01, 13.16], [3.77, 8.01, 13.16], [5.66, 6.67, 14.5], [-1.89, 4.0, 14.5], [3.77, 8.01, 15.83], [5.66, 5.34, 15.83], [3.77, 5.34, 15.83], [-1.89, 4.0, 17.17], [5.66, 6.67, 17.17], [3.77, 5.34, 18.5], [5.66, 8.01, 18.5], [3.77, 8.01, 18.5], [5.67, 6.72, 19.92], [-1.87, 4.04, 19.82], [3.75, 7.98, 21.12], [5.62, 5.34, 21.19], [3.77, 5.37, 21.19], [-1.94, 3.91, 22.38], [5.6, 6.58, 22.7], [3.8, 5.27, 24.03], [-1.88, 2.77, 23.76], [3.78, 7.84, 24.15], [-1.83, 4.16, 24.94], [1.87, 8.59, 36.4], [5.02, 8.15, 35.42], [3.13, 6.81, 33.91], [3.75, 9.92, 33.07], [3.16, 6.8, 30.55], [3.8, 10.0, 29.65], [1.86, 8.5, 28.45], [2.42, 11.6, 27.27], [-1.9, 5.92, 36.4], [1.25, 5.48, 35.42], [-0.65, 4.15, 33.91], [-0.02, 7.25, 33.07], [-0.68, 4.1, 30.48], [-0.12, 7.13, 29.75], [-1.98, 6.02, 27.93], [-1.27, 9.01, 27.3], [-0.64, 12.15, 36.4], [2.51, 11.71, 35.42], [0.61, 10.37, 33.91], [1.24, 13.48, 33.07], [0.57, 10.38, 30.54], [1.2, 13.41, 29.67], [-0.58, 12.07, 27.96], [0.06, 15.05, 27.12], [-4.42, 9.48, 36.4], [-1.27, 9.04, 35.42], [-3.16, 7.7, 33.91], [-2.54, 10.81, 33.07], [-3.17, 7.7, 30.49], [-2.48, 10.97, 29.63], [-4.39, 9.52, 28.36], [-3.7, 13.03, 27.05], [4.39, 5.03, 36.4], [-0.01, 15.27, 35.42], [-1.9, 13.93, 33.91], [6.27, 6.36, 33.07], [-1.88, 13.96, 30.47], [6.27, 6.34, 29.64], [4.31, 5.24, 28.09], [4.94, 8.28, 27.13], [0.62, 2.36, 36.4], [-3.79, 12.6, 35.42], [-5.68, 11.26, 33.91], [2.5, 3.7, 33.07], [-5.66, 11.27, 30.47], [2.54, 3.71, 29.73], [0.68, 2.26, 28.22], [1.23, 5.33, 27.37]], "relaxed_positions_A": [[-1.89, 9.66, 6.8], [-3.77, 10.61, 7.77], [-1.89, 8.16, 7.88], [-3.77, 7.87, 7.7], [-1.89, 6.62, 9.01], [-1.89, 9.23, 9.33], [-3.78, 7.99, 10.51], [-1.89, 10.68, 10.49], [-3.77, 10.7, 10.49], [-1.89, 9.4, 11.9], [-1.89, 6.72, 11.78], [-3.77, 5.34, 13.16], [-1.89, 8.01, 13.16], [-3.77, 8.01, 13.16], [-1.89, 6.67, 14.5], [-1.89, 9.34, 14.5], [-3.77, 8.01, 15.83], [-1.89, 5.34, 15.83], [-3.77, 5.34, 15.83], [-1.89, 9.34, 17.17], [-1.89, 6.67, 17.17], [-3.77, 5.34, 18.5], [-1.89, 8.01, 18.5], [-3.77, 8.01, 18.5], [-1.85, 6.73, 19.91], [-1.86, 9.4, 19.78], [-3.77, 8.0, 21.16], [-1.89, 5.33, 21.16], [-3.77, 5.39, 21.15], [-1.91, 9.21, 22.36], [-1.88, 6.59, 22.68], [3.83, 10.64, 23.87], [-1.89, 8.11, 23.8], [-3.81, 7.91, 23.91], [-1.88, 9.54, 24.91], [5.66, 4.32, 6.8], [3.78, 5.28, 7.77], [-1.89, 13.5, 7.88], [-3.77, 13.21, 7.7], [-1.89, 11.96, 9.01], [-1.89, 14.57, 9.33], [-3.78, 13.32, 10.51], [5.66, 5.34, 10.49], [3.78, 5.36, 10.49], [5.66, 4.06, 11.9], [-1.89, 12.06, 11.78], [-3.77, 10.68, 13.16], [-1.89, 13.35, 13.16], [3.77, 2.67, 13.16], [-1.89, 12.01, 14.5], [5.66, 4.0, 14.5], [-3.77, 13.35, 15.83], [-1.89, 10.68, 15.83], [-3.77, 10.68, 15.83], [-1.89, 14.68, 17.17], [-1.89, 12.01, 17.17], [-3.77, 10.68, 18.5], [-1.89, 13.35, 18.5], [-3.77, 13.35, 18.5], [-1.87, 12.07, 19.91], [5.7, 4.06, 19.78], [-3.77, 13.32, 21.19], [-1.91, 10.67, 21.2], [-3.77, 10.68, 21.11], [-1.96, 14.56, 22.37], [-2.0, 11.91, 22.71], [-3.81, 10.57, 24.04], [-1.88, 13.46, 23.82], [-3.78, 13.22, 24.17], [5.78, 4.23, 24.94], [1.89, 4.32, 6.8], [0.0, 5.28, 7.77], [1.89, 2.82, 7.88], [0.0, 2.53, 7.7], [-5.66, 11.96, 9.01], [1.89, 3.9, 9.33], [-0.0, 2.65, 10.51], [1.89, 5.34, 10.49], [0.0, 5.36, 10.49], [1.89, 4.06, 11.9], [1.89, 1.38, 11.78], [0.0, 0.0, 13.16], [1.89, 2.67, 13.16], [0.0, 2.67, 13.16], [1.89, 1.33, 14.5], [1.89, 4.0, 14.5], [0.0, 2.67, 15.83], [-5.66, 10.68, 15.83], [0.0, 0.0, 15.83], [1.89, 4.0, 17.17], [1.89, 1.33, 17.17], [0.0, 0.0, 18.5], [1.89, 2.67, 18.5], [0.0, 2.67, 18.5], [1.87, 1.38, 19.9], [1.86, 4.05, 19.8], [0.02, 2.68, 21.13], [-5.63, 10.68, 21.17], [7.54, 5.38, 21.24], [1.99, 3.9, 22.39], [-5.55, 11.93, 22.68], [0.01, 16.0, 23.75], [1.89, 2.81, 23.82], [0.01, 2.56, 23.72], [1.82, 4.26, 24.98], [1.89, 9.66, 6.8], [0.0, 10.61, 7.77], [1.89, 8.16, 7.88], [0.0, 7.87, 7.7], [1.89, 6.62, 9.01], [1.89, 9.23, 9.33], [-0.0, 7.99, 10.51], [1.89, 10.68, 10.49], [0.0, 10.7, 10.49], [1.89, 9.4, 11.9], [1.89, 6.72, 11.78], [0.0, 5.34, 13.16], [1.89, 8.01, 13.16], [0.0, 8.01, 13.16], [1.89, 6.67, 14.5], [1.89, 9.34, 14.5], [0.0, 8.01, 15.83], [1.89, 5.34, 15.83], [0.0, 5.34, 15.83], [1.89, 9.34, 17.17], [1.89, 6.67, 17.17], [0.0, 5.34, 18.5], [1.89, 8.01, 18.5], [0.0, 8.01, 18.5], [1.85, 6.72, 19.91], [1.88, 9.4, 19.79], [0.02, 8.0, 21.18], [1.92, 5.34, 21.22], [0.01, 5.33, 21.26], [1.96, 9.24, 22.37], [1.95, 6.6, 22.7], [-0.02, 5.31, 23.86], [1.91, 8.19, 23.85], [0.04, 7.94, 23.88], [1.91, 9.76, 24.92], [-5.66, 9.66, 6.8], [0.0, 15.95, 7.77], [-5.66, 8.16, 7.88], [0.0, 13.21, 7.7], [1.89, 11.96, 9.01], [-5.66, 9.23, 9.33], [-0.0, 13.32, 10.51], [-5.66, 10.68, 10.49], [0.0, 0.02, 10.49], [-5.66, 9.4, 11.9], [1.89, 12.06, 11.78], [0.0, 10.68, 13.16], [-5.66, 8.01, 13.16], [0.0, 13.35, 13.16], [1.89, 12.01, 14.5], [-5.66, 9.34, 14.5], [0.0, 13.35, 15.83], [1.89, 10.68, 15.83], [0.0, 10.68, 15.83], [-5.66, 9.34, 17.17], [1.89, 12.01, 17.17], [0.0, 10.68, 18.5], [1.89, 13.35, 18.5], [0.0, 13.35, 18.5], [1.87, 12.06, 19.9], [-5.69, 9.4, 19.77], [-0.01, 13.32, 21.14], [1.9, 10.68, 21.2], [-0.01, 10.7, 21.25], [-5.64, 9.25, 22.34], [1.92, 11.93, 22.66], [-0.02, 10.67, 23.91], [-5.69, 8.14, 23.74], [-0.0, 13.21, 23.76], [-5.79, 9.54, 24.91], [-1.89, 4.32, 6.8], [3.78, 10.61, 7.77], [-1.89, 2.82, 7.88], [3.78, 7.87, 7.7], [5.66, 6.62, 9.01], [-1.89, 3.9, 9.33], [3.77, 7.99, 10.51], [-1.89, 5.34, 10.49], [-3.77, 5.36, 10.49], [-1.89, 4.06, 11.9], [5.66, 6.72, 11.78], [3.77, 5.34, 13.16], [5.66, 8.01, 13.16], [3.77, 8.01, 13.16], [5.66, 6.67, 14.5], [-1.89, 4.0, 14.5], [3.77, 8.01, 15.83], [5.66, 5.34, 15.83], [3.77, 5.34, 15.83], [-1.89, 4.0, 17.17], [5.66, 6.67, 17.17], [3.77, 5.34, 18.5], [5.66, 8.01, 18.5], [3.77, 8.01, 18.5], [5.69, 6.74, 19.91], [-1.86, 4.08, 19.77], [3.75, 7.95, 21.17], [5.62, 5.33, 21.19], [3.77, 5.37, 21.07], [-1.97, 3.9, 22.33], [5.57, 6.57, 22.7], [3.8, 5.3, 24.19], [-1.88, 2.78, 23.73], [3.77, 7.89, 24.06], [-1.82, 4.14, 24.91], [1.83, 8.58, 36.47], [4.98, 8.14, 35.49], [3.09, 6.8, 33.98], [3.71, 9.91, 33.14], [3.12, 6.78, 30.58], [3.74, 9.98, 29.74], [1.82, 8.48, 28.45], [2.38, 11.56, 27.31], [-1.94, 5.91, 36.47], [1.21, 5.47, 35.49], [-0.69, 4.13, 33.98], [-0.06, 7.24, 33.14], [-0.72, 4.07, 30.58], [-0.13, 7.13, 29.82], [-2.02, 5.99, 28.06], [-1.31, 9.01, 27.33], [-0.68, 12.14, 36.47], [2.47, 11.69, 35.49], [0.57, 10.36, 33.98], [1.2, 13.47, 33.14], [0.53, 10.35, 30.6], [1.18, 13.39, 29.68], [-0.69, 12.1, 27.96], [0.01, 15.04, 27.13], [-4.46, 9.47, 36.47], [-1.31, 9.03, 35.49], [-3.2, 7.69, 33.98], [-2.58, 10.8, 33.14], [-3.21, 7.72, 30.57], [-2.53, 10.96, 29.69], [-4.42, 9.52, 28.34], [-3.77, 13.0, 27.11], [4.35, 5.02, 36.47], [-0.05, 15.25, 35.49], [-1.94, 13.92, 33.98], [6.23, 6.35, 33.14], [-1.93, 13.96, 30.52], [6.22, 6.33, 29.67], [4.28, 5.23, 28.05], [4.93, 8.33, 27.15], [0.58, 2.35, 36.47], [-3.83, 12.58, 35.49], [-5.72, 11.25, 33.98], [2.46, 3.68, 33.14], [-5.71, 11.25, 30.51], [2.48, 3.68, 29.75], [0.6, 2.2, 28.17], [1.13, 5.23, 27.4]], "largest_force_eV_per_A": 0.055}, "notes_on_the_results": {"warnings": ["LaAlO₃'s bare levels, and so the dipole, are those of its partly filled plane, and may be far from a real surface's. So may the line-up, where the crystals hardly bond."]}, "run_times": ["structure search with the learned potential PET-MAD and D3 (258 atoms): 731 s on 16 vCPUs (AMD EPYC).", "r²SCAN+rVV10 potentials and edges of a bulk crystal in our DFT code (5 atoms): 4 s on 16 vCPUs (AMD EPYC).", "HSE06 band edges of a bulk crystal in our DFT code (5 atoms): 5 s on 16 vCPUs (AMD EPYC).", "r²SCAN+rVV10 relaxation of a slab in our DFT code, 3 runs (48 to 258 atoms): 132 to 9,083 s each on 16 vCPUs (Intel Xeon).", "r²SCAN+rVV10 single point of a slab in our DFT code (258 atoms): 2,299 s on 60 vCPUs (AMD EPYC).", "r²SCAN+rVV10 relaxation of a slab in our DFT code (210 atoms): 213 s on 16 vCPUs (Intel Xeon).", "r²SCAN+rVV10 single point of a slab in our DFT code (210 atoms): 387 s on 16 vCPUs (Intel Xeon).", "r²SCAN+rVV10 single point of a slab in our DFT code (48 atoms): 320 s on 16 vCPUs (Intel Xeon)."]}